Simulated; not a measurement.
{"formula": "Sr2BeGe2O7", "space_group": "P-42_1m", "property": "Bader charges", "method": {"name": "r²SCAN, with Bader's analysis of the density", "program": "our DFT code", "known_error": "In our tests on over 100 crystals, our DFT code's and VASP's mean charges of an element differed by 0.01 e in the median, and by about 0.3 e at most, in perchlorates, where our DFT code's match a calculation with all the electrons."}, "notes": ["Sites are numbered by element in the order of the structure's list, and are given only where an element's atoms differ by 0.05 e or more.", "A Bader charge is not an oxidation state: in a salt it's usually smaller, and in an alloy it also counts how the atoms share the space.", "Our own script averages the atoms' charges, and gives any maximum of the density on a bond between two like atoms of a non-metal or metalloid to those atoms.", "The remaining notes are on the crystal's structure and ground state.", "The gap in r²SCAN is typically 20 to 30% too narrow, by our tests."], "structure": {"cell": {"a": 7.732, "c": 5.377}, "sites": [["Sr", "4e", 0.1643, 0.6643, 0.4884], ["Be", "2a", 0, 0, 0], ["Ge", "4e", 0.3501, 0.8501, 0.0285], ["O", "2c", 0, 0.5, 0.8323], ["O", "4e", 0.3615, 0.8615, 0.7089], ["O", "8f", 0.0849, 0.157, 0.8261]], "relaxed_in": "r²SCAN", "starting_structure": "a guess, made by putting other elements into another crystal's structure, and relaxing or resizing it with learned potentials"}, "values": {"mean_charges_e": {"Sr": 1.66, "Be": 1.77, "Ge": 2.41, "O": -1.41}, "charges_of_unlike_sites_e": {"O1": -1.38, "O2": -1.36, "O3": -1.45}, "mean_basin_volumes_Å3": {"Sr": 16.8, "Be": 1.4, "Ge": 8.1, "O": 15.6}}, "ground_state": {"method": "r²SCAN", "program": "our DFT code", "energy_above_hull_meV_per_atom": 0, "magnetic_order": "none"}, "run_times": {"this_property": ["Our DFT code, r²SCAN single point with Bader charges (24 atoms, 175 k-points): 24 s on 4 vCPUs (AMD EPYC)."]}}